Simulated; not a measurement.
{"series": "Reactions of Zn(C2H5)2 in the gas: abstraction at C–H", "what_changes": "the other molecule", "about": "These values are gathered from the members' own records, and the series may have further members that aren't given here. A pair of members is compared in the methods that have both. The methods disagree on it if two put it in opposite orders, each by more than any stated margin, and it's otherwise too close to tell if one is within that margin. Signs are counted likewise. A percentage is null where the mean size is within the margin. Agreement between methods doesn't show that they're right.", "quantities": [{"quantity": "the reaction's enthalpy at 298 K, in kJ/mol", "methods_and_checks": ["Single points in def2-TZVPD in PySCF, on ωB97X-D3(BJ) structures (or in a few cases ωB97X-V's) that the learned potential OrbMol-v2 proposed, with harmonic thermal terms. Each is one reaction of free molecules in the gas, which was listed by rule, and the pair may react faster in another way. Against measurements on small molecules, ωB97M-V missed three of our five marks. Its reaction enthalpies are off by 7 kJ/mol on average (8%) in 27 cases with no transition metal, which passed, and by 20 (24%) in 14 with one, which missed. Its 16 rates of abstraction are off threefold on average, which passed. Its 12 other rates are off twentyfold, and their changes between like cases by 106%, which missed. The worst are its only two of transition metals: Ti(NMe2)4 with NH3 is ten million times too slow, for no known reason, and Fe(CO)4 with H2, which changes spin, 20,000 times too fast. Its 20 activation energies are off by 7 kJ/mol (42%), which missed. In that order CCSD(T), which lacks that Ti case, is off by 6%, 16%, elevenfold, eightfold and 21%. Four more cases have no calculated rate. Nearly all the rates are of silanes and germanes, and none is of Mo, W, Ru, Rh or Ir, nor of an exchange between centres, a silylation, an addition to an oxo or a transfer of O."], "members": [{"member": "Zn(C2H5)2 + CH3 → Zn(C2H4)(C2H5) + CH4", "ωB97M-V": -49.9, "PW6B95-D3(BJ)": -57.5, "PBE0-D3(BJ)": -51.5, "r²SCAN-D4": -52.2}, {"member": "Zn(C2H5)2 + CH3 → Zn(CH3CH)(C2H5) + CH4", "ωB97M-V": -42.5, "PW6B95-D3(BJ)": -45.8, "PBE0-D3(BJ)": -42.9, "r²SCAN-D4": -43.6}, {"member": "Zn(C2H5)2 + Cl → Zn(C2H4)(C2H5) + HCl", "note": "Its own record has doubts.", "ωB97M-V": -42.4, "PW6B95-D3(BJ)": -47.0, "PBE0-D3(BJ)": -48.0, "r²SCAN-D4": -60.4}, {"member": "Zn(C2H5)2 + Cl → Zn(CH3CH)(C2H5) + HCl", "note": "Its own record has doubts.", "ωB97M-V": -35.0, "PW6B95-D3(BJ)": -35.3, "PBE0-D3(BJ)": -39.5, "r²SCAN-D4": -51.7}, {"member": "Zn(C2H5)2 + H → Zn(C2H4)(C2H5) + H2", "ωB97M-V": -42.3, "PW6B95-D3(BJ)": -49.3, "PBE0-D3(BJ)": -40.3, "r²SCAN-D4": -61.0}, {"member": "Zn(C2H5)2 + H → Zn(CH3CH)(C2H5) + H2", "ωB97M-V": -34.9, "PW6B95-D3(BJ)": -37.5, "PBE0-D3(BJ)": -31.8, "r²SCAN-D4": -52.4}, {"member": "Zn(C2H5)2 + NH2 → Zn(C2H4)(C2H5) + NH3", "note": "Its own record has doubts.", "ωB97M-V": -58.3, "PW6B95-D3(BJ)": -62.5, "PBE0-D3(BJ)": -60.0, "r²SCAN-D4": -62.4}, {"member": "Zn(C2H5)2 + NH2 → Zn(CH3CH)(C2H5) + NH3", "ωB97M-V": -50.9, "PW6B95-D3(BJ)": -50.8, "PBE0-D3(BJ)": -51.4, "r²SCAN-D4": -53.7}, {"member": "Zn(C2H5)2 + O → Zn(C2H4)(C2H5) + OH (O as a triplet)", "note": "Its own record has doubts.", "ωB97M-V": -41.0, "PW6B95-D3(BJ)": -44.3, "PBE0-D3(BJ)": -47.9, "r²SCAN-D4": -67.2}, {"member": "Zn(C2H5)2 + O → Zn(CH3CH)(C2H5) + OH (O as a triplet)", "note": "Its own record has doubts.", "ωB97M-V": -33.5, "PW6B95-D3(BJ)": -32.5, "PBE0-D3(BJ)": -39.4, "r²SCAN-D4": -58.5}, {"member": "Zn(C2H5)2 + OH → Zn(C2H4)(C2H5) + H2O", "note": "Its own record has doubts.", "ωB97M-V": -100.8, "PW6B95-D3(BJ)": -104.7, "PBE0-D3(BJ)": -103.2, "r²SCAN-D4": -110.7}, {"member": "Zn(C2H5)2 + OH → Zn(CH3CH)(C2H5) + H2O", "note": "Its own record has doubts.", "ωB97M-V": -93.4, "PW6B95-D3(BJ)": -92.9, "PBE0-D3(BJ)": -94.7, "r²SCAN-D4": -102.0}], "agreement": {"margin": 4.0, "all methods": {"on_each_member's_sign": {"agree": 12, "disagree": 0}, "on_each_pair's_order": {"agree": 34, "disagree": 14, "too_close_to_tell": 18}}, "PW6B95-D3(BJ) against ωB97M-V": {"on_each_member's_sign": {"agree": 12, "disagree": 0}, "on_each_pair's_order": {"agree": 54, "disagree": 0, "too_close_to_tell": 12}, "mean_difference": -2.93, "mean_absolute_difference_as_percent_of_the_mean_size": 6.1, "mean_absolute_difference_in_changes_between_members_as_percent_of_their_mean_size": 14.5}, "PBE0-D3(BJ) against ωB97M-V": {"on_each_member's_sign": {"agree": 12, "disagree": 0}, "on_each_pair's_order": {"agree": 48, "disagree": 0, "too_close_to_tell": 18}, "mean_difference": -2.14, "mean_absolute_difference_as_percent_of_the_mean_size": 5.7, "mean_absolute_difference_in_changes_between_members_as_percent_of_their_mean_size": 16.0}, "r²SCAN-D4 against ωB97M-V": {"on_each_member's_sign": {"agree": 12, "disagree": 0}, "on_each_pair's_order": {"agree": 35, "disagree": 12, "too_close_to_tell": 19}, "mean_difference": -12.6, "mean_absolute_difference_as_percent_of_the_mean_size": 24.1, "mean_absolute_difference_in_changes_between_members_as_percent_of_their_mean_size": 46.2}}}, {"quantity": "the enthalpy of the fastest path's highest saddle over the free reactants at 298 K, in kJ/mol", "methods_and_checks": ["Single points in def2-TZVPD in PySCF, on ωB97X-D3(BJ) structures (or in a few cases ωB97X-V's) that the learned potential OrbMol-v2 proposed, with harmonic thermal terms. Each is one reaction of free molecules in the gas, which was listed by rule, and the pair may react faster in another way. Against measurements on small molecules, ωB97M-V missed three of our five marks. Its reaction enthalpies are off by 7 kJ/mol on average (8%) in 27 cases with no transition metal, which passed, and by 20 (24%) in 14 with one, which missed. Its 16 rates of abstraction are off threefold on average, which passed. Its 12 other rates are off twentyfold, and their changes between like cases by 106%, which missed. The worst are its only two of transition metals: Ti(NMe2)4 with NH3 is ten million times too slow, for no known reason, and Fe(CO)4 with H2, which changes spin, 20,000 times too fast. Its 20 activation energies are off by 7 kJ/mol (42%), which missed. In that order CCSD(T), which lacks that Ti case, is off by 6%, 16%, elevenfold, eightfold and 21%. Four more cases have no calculated rate. Nearly all the rates are of silanes and germanes, and none is of Mo, W, Ru, Rh or Ir, nor of an exchange between centres, a silylation, an addition to an oxo or a transfer of O."], "members": [{"member": "Zn(C2H5)2 + CH3 → Zn(C2H4)(C2H5) + CH4", "ωB97M-V": 42.6, "PW6B95-D3(BJ)": 30.5, "PBE0-D3(BJ)": 25.6, "r²SCAN-D4": 24.9}, {"member": "Zn(C2H5)2 + CH3 → Zn(CH3CH)(C2H5) + CH4", "ωB97M-V": 41.8, "PW6B95-D3(BJ)": 31.3, "PBE0-D3(BJ)": 25.9, "r²SCAN-D4": 25.4}, {"member": "Zn(C2H5)2 + H → Zn(C2H4)(C2H5) + H2", "ωB97M-V": 23.6, "PW6B95-D3(BJ)": 14.3, "PBE0-D3(BJ)": 10.6, "r²SCAN-D4": -5.8}, {"member": "Zn(C2H5)2 + H → Zn(CH3CH)(C2H5) + H2", "ωB97M-V": 20.7, "PW6B95-D3(BJ)": 12.0, "PBE0-D3(BJ)": 7.6, "r²SCAN-D4": -8.9}, {"member": "Zn(C2H5)2 + NH2 → Zn(C2H4)(C2H5) + NH3", "note": "Its own record has doubts.", "ωB97M-V": -24.3, "PW6B95-D3(BJ)": -32.6, "PBE0-D3(BJ)": -39.2, "r²SCAN-D4": -46.3}, {"member": "Zn(C2H5)2 + NH2 → Zn(CH3CH)(C2H5) + NH3", "ωB97M-V": 20.8, "PW6B95-D3(BJ)": 10.8, "PBE0-D3(BJ)": 3.4, "r²SCAN-D4": -3.4}, {"member": "Zn(C2H5)2 + O → Zn(C2H4)(C2H5) + OH (O as a triplet)", "note": "Its own record has doubts.", "ωB97M-V": -92.2, "PW6B95-D3(BJ)": -106.6, "PBE0-D3(BJ)": -113.7, "r²SCAN-D4": -157.1}, {"member": "Zn(C2H5)2 + O → Zn(CH3CH)(C2H5) + OH (O as a triplet)", "note": "Its own record has doubts.", "ωB97M-V": -91.5, "PW6B95-D3(BJ)": -101.8, "PBE0-D3(BJ)": -109.5, "r²SCAN-D4": -148.3}, {"member": "Zn(C2H5)2 + OH → Zn(C2H4)(C2H5) + H2O", "note": "Its own record has doubts.", "ωB97M-V": -92.1, "PW6B95-D3(BJ)": -99.0, "PBE0-D3(BJ)": -102.6, "r²SCAN-D4": -117.9}, {"member": "Zn(C2H5)2 + OH → Zn(CH3CH)(C2H5) + H2O", "note": "Its own record has doubts.", "ωB97M-V": -50.3, "PW6B95-D3(BJ)": -53.3, "PBE0-D3(BJ)": -60.9, "r²SCAN-D4": -77.4}], "agreement": {"margin": 4.0, "all methods": {"on_each_member's_sign": {"agree": 7, "disagree": 2, "too_close_to_tell": 1}, "on_each_pair's_order": {"agree": 38, "disagree": 1, "too_close_to_tell": 6}}, "PW6B95-D3(BJ) against ωB97M-V": {"on_each_member's_sign": {"agree": 10, "disagree": 0}, "on_each_pair's_order": {"agree": 38, "disagree": 0, "too_close_to_tell": 7}, "mean_difference": -9.35, "mean_absolute_difference_as_percent_of_the_mean_size": 18.7, "mean_absolute_difference_in_changes_between_members_as_percent_of_their_mean_size": 5.2}, "PBE0-D3(BJ) against ωB97M-V": {"on_each_member's_sign": {"agree": 9, "disagree": 0, "too_close_to_tell": 1}, "on_each_pair's_order": {"agree": 38, "disagree": 0, "too_close_to_tell": 7}, "mean_difference": -15.2, "mean_absolute_difference_as_percent_of_the_mean_size": 30.4, "mean_absolute_difference_in_changes_between_members_as_percent_of_their_mean_size": 6.2}, "r²SCAN-D4 against ωB97M-V": {"on_each_member's_sign": {"agree": 7, "disagree": 2, "too_close_to_tell": 1}, "on_each_pair's_order": {"agree": 38, "disagree": 0, "too_close_to_tell": 7}, "mean_difference": -31.4, "mean_absolute_difference_as_percent_of_the_mean_size": 62.8, "mean_absolute_difference_in_changes_between_members_as_percent_of_their_mean_size": 25.6}}}]}